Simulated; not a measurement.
{"property": "local vibrational modes of a defect", "host": "4H-SiC", "formula": "SiC", "defect": "Mg on a site of Si", "symbol": "Mg_Si", "charge": "-2", "space_group_of_the_host": "P6_3mc", "series": ["Local modes of an atom on a site of Si in 4H-SiC", "Local modes of Mg_Si in 4H-SiC, by charge", "Local modes of Mg_Si(-2) across hosts"], "method": "Every value is calculated by DFT, and not measured, in the plane-wave PAW program VASP 6.6.1, and is in the meta-GGA r²SCAN unless it's under another method's name. The cell has 96 sites, on the lattice of r²SCAN in our DFT code, with one mean-value k-point, a cutoff of 500 eV and the PAW files C_GW_new, Mg and Si. Its charge has a uniform background, and its forces no correction for that. Each run began with a rough one in PBEsol, from neutral atoms, whose mismatch in charge can set off a BRMIX warning there. The form and spin that it starts from were the lowest at this charge in HSE06, in a search of many sites, shapes and spins in our DFT code, on an earlier build, in which this charge is stable for some Fermi levels. That leaves out states whose carrier spreads into the host's bands. Such a search misses a lower form in about 4% of cases. r²SCAN relaxed that start, and moved the light atom (Mg#1) by ±0.02 Å along three axes. The other force constants began as the perfect supercell's in r²SCAN, with guessed springs for new bonds. Those that a local mode needs were then calculated, by further moves along it, until at least 95% of it lay along calculated moves. That analysis is by our own code. To compare methods, the screened hybrid HSE06 and the GGAs PBEsol and RPBE were each set to relax the defect in that cell, and to move it there along the highest of those modes, up to three (only the highest of a degenerate set), allowing for a small change in their shape. All keep that one lattice. Each method's own would change its values. There is no dispersion term, spin–orbit coupling, temperature or zero-point expansion of the lattice.", "lab_check": "For modes of heavier atoms, r²SCAN passed a check against 45 measured lines in semiconductors, with none in an oxide. It found no mode for one. Its harmonic values of the rest were 2.0% off on average and 9% at worst, and its changes between defects in one host were 8% off, with the right sign in 269 of the 270 that were over 3%. HSE06 was about 2% off, and PBEsol and RPBE 3 to 4% too low. Over both H and heavier atoms, 45 isotope shifts were 4.6% off. Most of the measured lines were read in abstracts, reviews and tables, and no mode in a gap of the host's bands was among them.", "known_error": "In 95 defects in oxides, nitrides and other crystals with wide gaps, a cell of about twice this size changed local modes by 0.5% on average and 2.6% at most, but for one that relaxed otherwise. A 2×2×2 k-mesh changed those of about 120 defects by 0.2% on average and 3% at most. Harder PAW files at 950 eV changed 115 defects' modes by 0.5% on average and 7% at most. Moving every atom changed three defects' by at most 0.2%. A mode near a band's edge can count as local in one cell and not in another, and one can be missed if it's weakly localised, above all in a gap, or if it lies mostly on a displaced neighbour. Under 1,000 cm⁻¹ HSE06's values, which come from its forces, are now and then rough. ", "definitions": "A local mode here lies outside the perfect crystal's phonon bands (over 1% above their top, or in a gap and 2.5% clear of them), and has at least 30% of its kinetic energy on the light atoms and their neighbours. The defect's other atoms may have modes of their own, which are given apart, and only where they were calculated and lie over 2% above the bands. The point group is that of the atoms within about 3 Å of the defect, to 0.05 Å. Modes that it makes degenerate are given as one, at their mean, since the cell's shape and its k-points can split them, and can lower the point group too. Wavenumbers are harmonic unless they're called anharmonic, and are for each element's commonest isotope. Whether a mode shows in infrared absorption or Raman scattering isn't calculated. A light atom's force constants and own wavenumbers are with every other atom held, along its three principal axes, and aren't lines of a spectrum. Its quartiles are those of the wavenumbers among which its kinetic energy along that axis is shared once all atoms move. Inside the host's bands these are rough, since they rest mostly on the perfect crystal's force constants, and are no sharp lines. A small v is a vacancy.", "structure_in_r²SCAN": {"shape": "One Mg lies on a 4-fold site of Si, with 4 C at 2.08 to 2.09 Å.", "point_group": "C3v", "atoms_Å": {"Mg#1": "0.000 0.000 0.000", "C#2": "-0.001 -1.968 -0.665", "C#3": "-1.706 0.984 -0.663", "C#4": "1.705 0.985 -0.665", "C#5": "0.000 -0.001 2.093"}, "largest_force_left_eV/Å": 0.005}, "electrons_in_r²SCAN": {"net_spin_μB": 0, "least_gap_within_one_spin_at_the_k_point_eV": 2.65, "energies_of_other_net_spins_above_it_unrelaxed_eV": {"2 μB": 2.72}}, "top_of_the_host's_phonon_bands_in_r²SCAN": "956 cm⁻¹, from the force constants of a perfect cell of 160 sites. Those lack the long-range field of the longest longitudinal optical waves, which may lie higher, or in a gap. Without that field a gap among the optical bands can also close, and a mode in it then isn't listed.", "local_modes": [{"r²SCAN_wavenumber_cm⁻¹": 968, "degeneracy": 2, "split_in_this_cell_into_cm⁻¹": [969, 968], "lies": "1% above the host's phonon bands, but so near them that the longest longitudinal optical waves, which the cell lacks, may reach it", "motion": "It's mostly a motion of other atoms, with under a tenth of its kinetic energy on Mg#1.", "shares_of_its_kinetic_energy": {"C#3": 0.2, "C#4": 0.18, "C#2": 0.17, "C#5": 0.04}, "by_method_cm⁻¹": {"r²SCAN": 969, "HSE06": 975, "PBEsol": 952, "RPBE": 957}, "methods'_range_as_%_of_their_mean": 2.4}, {"r²SCAN_wavenumber_cm⁻¹": 706, "degeneracy": "unclear, as this calculation mixes a degenerate pair with a single mode beside it", "split_in_this_cell_into_cm⁻¹": [708, 705], "lies": "in the gap between the host's phonon bands, from 627 to 740 cm⁻¹", "motion": "It's mostly a motion of other atoms, with under a tenth of its kinetic energy on Mg#1.", "shares_of_its_kinetic_energy": {"C#2": 0.25, "C#5": 0.13, "C#3": 0.11, "C#4": 0.08, "Mg#1": 0.04}, "isotopes_in_r²SCAN": [{"change": "²⁶Mg in place of ²⁴Mg at Mg#1", "wavenumber_cm⁻¹": 705, "shift_cm⁻¹": -1.1}], "by_method_cm⁻¹": {"r²SCAN": 708, "HSE06": 708, "PBEsol": 692, "RPBE": 698}, "methods'_range_as_%_of_their_mean": 2.2}, {"r²SCAN_wavenumber_cm⁻¹": 703, "degeneracy": "unclear, as this cell splits it from a partner, or mixes it with another mode, or its partner was missed", "lies": "in the gap between the host's phonon bands, from 627 to 740 cm⁻¹", "motion": "It's mostly a motion of other atoms, with under a tenth of its kinetic energy on Mg#1.", "shares_of_its_kinetic_energy": {"C#4": 0.35, "C#3": 0.28, "Mg#1": 0.09}, "moves_for_a_longest_of_1": {"Mg#1": "-0.35 -0.02 0.00", "C#2": "0.03 0.04 0.02", "C#3": "0.72 -0.40 0.36", "C#4": "0.80 0.45 -0.40"}, "changes_of_bonds_with_those_moves": {"Mg#1–C#3": -1.17, "Mg#1–C#4": 1.29}, "isotopes_in_r²SCAN": [{"change": "²⁶Mg in place of ²⁴Mg at Mg#1", "wavenumber_cm⁻¹": 701, "shift_cm⁻¹": -2.2}], "by_method_cm⁻¹": {"r²SCAN": 703, "HSE06": 701, "PBEsol": 687, "RPBE": 694}, "methods'_range_as_%_of_their_mean": 2.3}, {"r²SCAN_wavenumber_cm⁻¹": 697, "degeneracy": 1, "lies": "in the gap between the host's phonon bands, from 627 to 740 cm⁻¹", "motion": "It's mostly a motion of other atoms, with under a tenth of its kinetic energy on Mg#1.", "shares_of_its_kinetic_energy": {"C#5": 0.3, "C#2": 0.11, "C#3": 0.09, "C#4": 0.09, "Mg#1": 0.06}, "moves_for_a_longest_of_1": {"Mg#1": "-0.01 -0.02 -0.33", "C#2": "0.00 0.57 0.25", "C#3": "0.45 -0.26 0.22", "C#4": "-0.43 -0.25 0.21", "C#5": "0.00 0.00 1.00"}, "changes_of_bonds_with_those_moves": {"Mg#1–C#2": -0.74, "Mg#1–C#3": -0.66, "Mg#1–C#4": -0.63, "Mg#1–C#5": 1.33}, "isotopes_in_r²SCAN": [{"change": "²⁶Mg in place of ²⁴Mg at Mg#1", "wavenumber_cm⁻¹": 695, "shift_cm⁻¹": -1.7}, {"change": "¹³C in place of ¹²C at C#5", "wavenumber_cm⁻¹": 685, "shift_cm⁻¹": -12.5}]}], "light_atoms_in_r²SCAN": [{"atom": "Mg#1", "neighbours_Å": {"C#2": 2.077, "C#3": 2.078, "C#4": 2.078, "C#5": 2.093}, "principal_axes": [{"axis": "-0.13 -0.99 -0.01", "force_constant_eV/Å²": 14.9, "own_wavenumber_cm⁻¹": 411, "quartiles_cm⁻¹": [260, 340, 470]}, {"axis": "-0.99 0.13 0.00", "force_constant_eV/Å²": 14.8, "own_wavenumber_cm⁻¹": 410, "quartiles_cm⁻¹": [270, 330, 470]}, {"axis": "-0.01 -0.01 1.00", "force_constant_eV/Å²": 13.3, "own_wavenumber_cm⁻¹": 389, "quartiles_cm⁻¹": [230, 300, 420]}]}], "bonds_by_method_Å": {"mean from Mg#1 to C#2, C#3, C#4 and C#5": {"r²SCAN": 2.082, "HSE06": 2.085, "PBEsol": 2.082, "RPBE": 2.081}}, "host_crystal": {"primitive_cell_Å": ["3.0779 0.0000 0.0000", "-1.5390 2.6655 0.0000", "0.0000 0.0000 10.0772"], "supercell_matrices": {"96 sites": [[4, 2, 0], [-2, 2, 0], [1, 2, 1]]}}, "run_times": ["r²SCAN relaxation, force constants and local modes, in VASP, in the small cell (96 atoms): 5,950 s on 16 vCPUs (AMD EPYC).", "HSE06 relaxation and displacements, in VASP, in the small cell (96 atoms): 936 s on 32 vCPUs (AMD EPYC).", "PBEsol relaxation and displacements, in VASP, in the small cell (96 atoms): 244 s on 16 vCPUs (AMD EPYC).", "RPBE relaxation and displacements, in VASP, in the small cell (96 atoms): 337 s on 16 vCPUs (AMD EPYC).", "r²SCAN single point at another spin, in VASP, in the small cell (96 atoms): 123 s on 16 vCPUs (AMD EPYC)."]}